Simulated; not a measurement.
{"material": "amorphous Al₅₄Si₄₆ oxide", "family": "silicate, aluminate and oxynitride glasses", "design": {"Al": 54, "Mg": 0, "Sr": 0, "La": 0, "Y": 0, "Sc": 0, "Ta": 0, "Ti": 0, "nitrogen": 0}, "nominal_atomic_percent": {"Al": 19.78, "Si": 16.85, "O": 63.37}, "method": "One small cell of this glass, which a learned potential quenched from the melt. r²SCAN in the DFT code relaxed the atoms without spin, in a cell whose volume the potential had set, and HSE06 was run on the result. A gap lies between a cell's highest filled and lowest empty levels at Γ, so tail and defect states count. The formation energy is from the elements' crystals and O₂ and N₂ molecules, with no correction. The quench is many orders of magnitude faster than any real melt's, and the glass has no hydrogen or pores, so a deposited film may be denser or lighter. This composition may crystallise or unmix when it is really melted.", "check_against_measurements": "None of these values has been checked against measurements.", "atoms_in_the_cell": {"Al": 16, "O": 52, "Si": 14}, "shows_crystalline_order": false, "formation_energy_ev_per_atom": -3.004, "r2scan_gap_ev": 4.414, "hse06_gap_ev": 5.521, "relaxation": {"converged": true, "steps": 6, "energy_change_ev": -0.075, "largest_force_left_ev_per_angstrom": 0.031}, "structure_from_the_learned_potential": {"cubic_cell_side_angstrom": 10.274, "positions_angstrom": {"Al": [[0.816, 6.777, 1.769], [0.565, 5.191, 8.321], [2.165, 8.458, 4.107], [7.762, 0.804, 3.688], [5.733, 9.59, 9.755], [8.773, 3.203, 8.129], [3.721, 7.595, 8.51], [3.755, 6.692, 5.591], [5.127, 9.577, 4.678], [8.746, 5.886, 6.238], [0.185, 0.025, 5.436], [2.739, 0.852, 5.848], [5.721, 2.535, 9.231], [5.098, 2.337, 4.409], [7.097, 3.642, 5.361], [5.762, 6.535, 0.444]], "O": [[6.351, 8.495, 8.547], [5.836, 8.285, 0.992], [0.375, 2.336, 1.026], [8.413, 1.411, 2.03], [5.736, 3.078, 0.61], [9.556, 5.652, 4.734], [6.732, 7.276, 3.207], [2.95, 2.73, 6.37], [1.992, 4.995, 9.181], [6.23, 9.216, 5.937], [7.377, 6.892, 6.604], [2.277, 6.769, 0.825], [1.823, 10.053, 4.727], [4.648, 5.928, 4.328], [5.335, 3.444, 5.817], [0.205, 8.987, 6.575], [0.918, 1.544, 6.034], [3.418, 5.25, 6.602], [4.291, 0.869, 4.891], [5.51, 5.415, 1.912], [7.236, 2.549, 8.455], [6.871, 2.09, 4.46], [3.42, 4.311, 0.957], [0.524, 3.879, 7.202], [9.699, 6.507, 0.693], [2.023, 0.895, 9.693], [1.338, 3.893, 4.721], [3.094, 0.118, 7.363], [7.08, 0.238, 0.088], [8.25, 9.082, 1.887], [3.923, 8.363, 4.396], [1.127, 8.08, 2.847], [4.574, 3.527, 8.348], [9.049, 0.222, 4.563], [8.249, 4.145, 6.573], [3.89, 9.075, 9.48], [10.21, 6.471, 7.219], [6.308, 9.903, 3.274], [9.845, 0.06, 0.168], [0.812, 5.248, 2.59], [4.573, 3.101, 2.998], [7.247, 5.981, 10.155], [4.808, 0.945, 9.294], [4.314, 6.332, 9.688], [2.061, 7.606, 8.059], [9.279, 4.742, 9.052], [4.696, 7.429, 6.998], [9.54, 3.281, 3.392], [1.977, 7.271, 5.516], [7.012, 4.812, 4.092], [9.972, 2.044, 8.743], [8.549, 4.023, 1.121]], "Si": [[6.301, 8.023, 7.008], [0.145, 4.628, 3.872], [4.801, 3.847, 1.616], [8.687, 5.384, 0.198], [1.333, 3.106, 6.099], [1.039, 7.667, 6.838], [6.773, 8.605, 2.325], [5.979, 5.849, 3.495], [4.117, 3.859, 6.881], [0.46, 1.363, 9.956], [9.349, 2.851, 1.859], [3.327, 0.278, 8.929], [8.429, 0.103, 0.897], [2.919, 5.546, 0.066]]}}, "structure_relaxed_by_dft": {"cubic_cell_side_angstrom": 10.274, "positions_angstrom": {"Al": [[0.795, 6.797, 1.789], [0.569, 5.195, 8.328], [2.15, 8.464, 4.086], [7.77, 0.816, 3.666], [5.746, 9.595, 9.73], [8.767, 3.191, 8.141], [3.712, 7.588, 8.512], [3.74, 6.697, 5.587], [5.131, 9.559, 4.676], [8.756, 5.87, 6.226], [0.174, 0.019, 5.425], [2.731, 0.85, 5.84], [5.708, 2.556, 9.234], [5.087, 2.334, 4.421], [7.1, 3.637, 5.364], [5.767, 6.541, 0.446]], "O": [[6.358, 8.478, 8.539], [5.847, 8.287, 1.001], [0.37, 2.366, 0.984], [8.421, 1.41, 2.001], [5.72, 3.097, 0.613], [9.564, 5.663, 4.717], [6.755, 7.275, 3.214], [2.954, 2.722, 6.326], [1.969, 5.025, 9.237], [6.242, 9.182, 5.922], [7.362, 6.851, 6.597], [2.299, 6.801, 0.899], [1.815, 10.053, 4.726], [4.684, 5.935, 4.359], [5.336, 3.451, 5.819], [0.183, 8.987, 6.575], [0.913, 1.549, 6.031], [3.408, 5.244, 6.59], [4.298, 0.855, 4.889], [5.516, 5.42, 1.924], [7.218, 2.571, 8.465], [6.865, 2.089, 4.452], [3.398, 4.317, 0.989], [0.554, 3.86, 7.233], [9.723, 6.515, 0.655], [2.028, 0.912, 9.673], [1.331, 3.915, 4.729], [3.111, 0.136, 7.36], [7.117, 0.215, 0.062], [8.273, 9.08, 1.898], [3.914, 8.368, 4.368], [1.031, 8.091, 2.891], [4.536, 3.507, 8.341], [9.033, 0.226, 4.56], [8.278, 4.114, 6.557], [3.9, 9.08, 9.468], [10.221, 6.46, 7.212], [6.316, 9.9, 3.27], [9.887, 0.043, 0.188], [0.787, 5.233, 2.559], [4.572, 3.114, 3.016], [7.248, 5.976, 10.155], [4.821, 0.945, 9.305], [4.3, 6.331, 9.704], [2.048, 7.615, 8.083], [9.276, 4.726, 9.047], [4.678, 7.435, 6.995], [9.558, 3.258, 3.393], [1.982, 7.3, 5.521], [7.029, 4.808, 4.098], [9.935, 1.991, 8.732], [8.557, 4.046, 1.13]], "Si": [[6.297, 7.993, 7.002], [0.146, 4.626, 3.855], [4.791, 3.855, 1.631], [8.7, 5.389, 0.19], [1.332, 3.11, 6.096], [1.035, 7.676, 6.842], [6.79, 8.602, 2.328], [5.996, 5.852, 3.507], [4.106, 3.854, 6.87], [0.464, 1.36, 9.943], [9.363, 2.859, 1.847], [3.335, 0.287, 8.927], [8.454, 0.081, 0.887], [2.895, 5.571, 0.121]]}}, "run_times": ["a learned potential's quench at 7 K/ps in LAMMPS, 4 melts to a run, 4 runs (396 to 404 atoms): 3,331 to 4,284 s each on 4 vCPUs (AMD EPYC, Intel Xeon).", "a learned potential's quench of 6 small cells in LAMMPS (82 atoms): 185 s on 4 vCPUs (Intel Xeon).", "r²SCAN relaxation, 6 runs (79 to 82 atoms): 11 to 71 s each on 16 vCPUs (AMD EPYC).", "r²SCAN single point, 6 runs (79 to 82 atoms): 5 to 10 s each on 16 vCPUs (AMD EPYC).", "HSE06 single point, 6 runs (79 to 82 atoms): 19 to 27 s each on 16 vCPUs (AMD EPYC)."]}